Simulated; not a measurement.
{"material": "Ia-3 Lu₂O₃(100) on I-42m NiSi₃P₄(100)", "family": "junctions of semiconductors and insulators", "design": {"substrate": "NiSi3P4", "film": "Lu2O3", "fit": 1}, "method": "One abrupt interface between two stoichiometric slabs in vacuum, at 0 K, with the film strained to the substrate. Indices are on the axes of each space group's standard setting. Each crystal was relaxed beforehand in r²SCAN+rVV10 in VASP. The learned potential PET-MAD ranked its faces and endings, and with D3 chose the arrangement, and but for magnetic metals and some other magnets set the film's thinning and inner displacements and each slab's far face, which DFT holds as they are. r²SCAN+rVV10 in our DFT code (PAW, 480 eV, dipole correction) relaxed up to 6 Å on each side of the interface, and the same atoms of each slab alone, for up to three pairs of endings. The values are those of the pair with the highest work of separation less the cost of its two cuts, which is the potential's less what the bare slabs gain in DFT. Band edges are those of the unstrained bulk crystals in HSE06, plus any spin–orbit shift from r²SCAN in VASP, lined up by the atoms' potentials in each slab's middle, and followed to the interface along any field there.", "check_against_measurements": {"summary": "The valence offsets were compared with published measurements on 103 pairs, whatever face was measured, and the conduction offsets on 40, many of them derived from measured gaps. They were 0.91 and 0.93 eV off (root mean square). Half of the valence offsets were within 0.38 eV, but 19 missed by over 1 eV, and the worst by 3.9 eV. Sorted afterwards, those with a face that is said to be made neutral by a partly filled plane, or with a warning of a field, did no better than predicting no change, and those with a gap of over 6 eV were about 1.2 eV off. The work and the dipole are unchecked. About a fifth of the library was added after this comparison: most of its magnets, ordered alloys and semimetals, every crystal of over 24 atoms, and those with Pr, Nd or a noble gas.", "properties": {"valence offset": {"bar": "missed, with a mean error in a change of 0.92 eV, against a bar of 0.35 and 1.76 for predicting no change", "least_change_taken_as_resolved": "0.95 eV"}, "conduction offset": {"bar": "missed, with a mean error in a change of 0.70 eV, against a bar of 0.35 and 1.42 for predicting no change", "least_change_taken_as_resolved": "0.95 eV"}}}, "warnings": ["The 4f electrons of Lu are held in the core, as for a trivalent atom, by pslibrary's PAW files with an added f projector that was set by agreement with VASP.", "Only those faces of Lu₂O₃ that have small cells were tried, so it may have one of lower energy.", "Nothing tests how far the two crystals would react in time, or whether this interface could be grown. Other faces, endings or oxygen contents can give very different values."], "caution": "Some of these results are doubtful; see the notes after them.", "substrate": {"formula": "NiSi3P4", "space_group": "I-42m", "face": "(100)", "cells_in_the_ending": 1, "outer_planes_before_relaxing": "P₂, NiSi₃ at 1.3 Å, P₄ at 2.6 Å (the cut goes through a plane of P₄, and leaves it partly filled, with P₂)", "on_the_relaxed_bare_face": "each element's outermost atom lies at a depth of 0.0 Å for P, 1.1 Å for Si and 1.3 Å for Ni", "hse06_gap_eV": 0.91, "r2scan_rvv10_gap_without_spin_orbit_coupling_eV": 0.42, "spin_orbit_coupling_included": false, "bare_ionisation_energy_eV": 5.66, "bare_electron_affinity_eV": 4.75}, "film": {"formula": "Lu2O3", "space_group": "Ia-3", "face": "(100)", "cells_in_the_ending": 1, "outer_planes_before_relaxing": "O₂, Lu₂ at 1.2 Å, Lu₂ at 1.6 Å, O₆ at 2.4 Å (the cut goes through a plane of O₈, and leaves it partly filled, with O₂)", "on_the_relaxed_bare_face": "each element's outermost atom lies at a depth of 0.0 Å for O and 1.1 Å for Lu", "note": "The lattice lengths are the unstrained crystal's, and the bare levels the strained film's.", "hse06_gap_eV": 5.72, "r2scan_rvv10_gap_without_spin_orbit_coupling_eV": 4.64, "spin_orbit_coupling_included": true, "bare_ionisation_energy_eV": 7.82, "bare_electron_affinity_eV": 2.1}, "fit": "1 cell of Lu₂O₃(100) on 2 of NiSi₃P₄(100), with [010] along [010], in 106.6 Å² and 304 atoms; the film is strained by +1.0% and +0.7% in the plane and −0.8% along its normal", "values": {"valence_offset_eV": -2.71, "conduction_offset_eV": 2.1, "work_of_separation_J_per_m2": 1.53, "shortest_distance_across_A": 1.62, "interface_dipole_eV": -0.55, "alignment": "straddling (type I), with the lower conduction edge in NiSi₃P₄ and the higher valence edge in NiSi₃P₄"}, "standard_errors": {}, "definitions": {"valence_offset_eV": "The film's valence edge less the substrate's.", "conduction_offset_eV": "The film's conduction edge less the substrate's.", "work_of_separation_J_per_m2": "The energy to part the interface into two relaxed slabs, with the film still strained.", "shortest_distance_across_A": "The shortest distance between an atom of the substrate and one of the film.", "interface_dipole_eV": "How far joining raises the film's levels against the substrate's, from where a common vacuum level puts them."}, "search": ["the learned potential PET-MAD, with D3's dispersion, relaxed 80 placings of 4 pairs of endings, and has a work of separation of 1.73 J/m² for this one", "NiSi₃P₄ ends, before relaxing and in one cell of its face, in P₂, NiSi₃ at 1.3 Å, P₄ at 2.6 Å (the cut goes through a plane of P₄, and leaves it partly filled, with P₂)", "Lu₂O₃ ends, before relaxing and in one cell of its face, in O₂, Lu₂ at 1.2 Å, Lu₂ at 1.6 Å, O₆ at 2.4 Å (the cut goes through a plane of O₈, and leaves it partly filled, with O₂)"], "other_endings": ["in the same DFT with NiSi₃P₄ ending in another arrangement of the same planes, which ranks 0.17 J/m² behind: valence offset −2.77 eV, conduction offset +2.03 eV, dipole −0.30 eV and work of separation 1.25 J/m², with a bare ionisation energy of 5.34 eV for NiSi₃P₄ and O–Si nearest across (its joined cell's furthest atom, of Si, moved 1.19 Å; less sure, for next to no gap in the joined cell, states deep in a bare slab's gap and a rearranged bare slab)", "in the same DFT with Lu₂O₃ ending in O, Lu₂ at 1.2 Å, Lu₂ at 1.6 Å, O₇ at 2.4 Å (the cut goes through a plane of O₈, and leaves it partly filled, with O), which ranks 0.43 J/m² behind: valence offset −1.06 eV, conduction offset +3.74 eV, dipole −0.85 eV and work of separation 1.17 J/m², with a bare ionisation energy of 5.88 eV for Lu₂O₃ and O–Si nearest across (its joined cell's furthest atom, of Si, moved 1.21 Å; less sure, for a field in a slab, next to no gap in the joined cell, states deep in a bare slab's gap, a rearranged joined cell and an unsettled relaxation)"], "bonding": "shortest distance across 1.62 Å (O–Si, the film's atom first); contacts within 1.17 times their covalent radii and 0.7 Å of both atoms' shortest: O–Si 1.9 per nm² at 1.62–1.63 Å, Lu–P 3.8 per nm² at 2.76–2.95 Å", "structure": {"cell_A": [[10.31, 0.0, 0.0], [0.0, 10.338, 0.0], [0.0, 0.0, 60.48]], "symbols": "P P Ni Si Si Si P P P P Ni Si Si Si P P P P Ni Si Si Si P P P P Ni Si Si Si P P P P Ni Si Si Si P P P P Ni Si Si Si P P P P Ni Si Si Si P P P P Ni Si Si Si P P P P Ni Si Si Si P P P P Ni Si Si Si P P P P Ni Si Si Si P P P P Ni Si Si Si P P P P Ni Si Si Si P P P P Ni Si Si Si P P P P Ni Si Si Si P P P P Ni Si Si Si P P P P Ni Si Si Si P P P P Ni Si Si Si P P O O Lu Lu Lu Lu O O O O O O O O O O Lu Lu Lu Lu Lu Lu Lu Lu O O O O O O O O O O O O Lu Lu Lu Lu Lu Lu Lu Lu O O O O O O O O O O O O Lu Lu Lu Lu Lu Lu Lu Lu O O O O O O O O O O O O Lu Lu Lu Lu Lu Lu Lu Lu O O O O O O O O O O O O Lu Lu Lu Lu Lu Lu Lu Lu O O O O O O O O O O O O Lu Lu Lu Lu Lu Lu Lu Lu O O O O O O O O O O O O Lu Lu Lu Lu Lu Lu Lu Lu O O O O O O O O O O Lu Lu Lu Lu O O", "substrate_atoms": 144, "positions_from_the_learned_potential_A": [[0.66, 3.82, 7.29], [4.31, 2.11, 7.31], [9.79, 0.56, 8.8], [4.82, 5.4, 8.66], [2.99, 7.22, 8.24], [2.53, 2.88, 8.46], [3.95, 8.95, 9.58], [1.31, 1.27, 9.6], [3.64, 4.07, 10.06], [1.39, 6.36, 9.79], [2.43, 5.26, 11.35], [2.65, 10.29, 10.9], [10.2, 2.52, 10.94], [0.14, 7.8, 10.99], [1.21, 3.82, 12.31], [3.9, 6.49, 12.29], [1.3, 9.16, 12.36], [3.89, 1.19, 12.34], [0.0, 0.0, 13.6], [0.0, 5.17, 13.6], [2.58, 7.75, 13.6], [2.58, 2.58, 13.6], [3.91, 9.11, 14.85], [1.25, 1.23, 14.85], [3.82, 3.94, 14.94], [1.33, 6.4, 14.94], [2.58, 5.17, 16.18], [2.58, 0.0, 16.18], [5.15, 2.58, 16.18], [0.0, 7.75, 16.18], [1.33, 3.94, 17.43], [3.82, 6.4, 17.43], [1.25, 9.11, 17.51], [3.91, 1.23, 17.51], [0.0, 0.0, 18.76], [5.15, 5.17, 18.76], [2.58, 7.75, 18.76], [2.58, 2.58, 18.76], [3.91, 9.11, 20.0], [1.25, 1.23, 20.0], [3.82, 3.94, 20.09], [1.33, 6.4, 20.09], [2.58, 5.17, 21.34], [2.58, 0.0, 21.34], [0.0, 2.58, 21.34], [0.0, 7.75, 21.34], [1.33, 3.94, 22.58], [3.82, 6.4, 22.58], [1.25, 9.11, 22.67], [3.91, 1.23, 22.67], [0.0, 0.0, 23.91], [0.0, 5.17, 23.91], [2.58, 7.75, 23.91], [2.58, 2.58, 23.91], [3.93, 9.09, 25.19], [1.24, 1.2, 25.2], [3.85, 3.9, 25.2], [1.34, 6.4, 25.18], [2.61, 5.17, 26.34], [2.58, 10.27, 26.54], [0.01, 2.56, 26.58], [10.27, 7.76, 26.36], [1.45, 3.93, 27.65], [3.77, 6.32, 27.72], [1.19, 8.95, 27.81], [3.96, 1.19, 27.8], [10.07, 10.1, 28.91], [0.25, 5.39, 28.9], [2.11, 7.18, 29.03], [2.51, 2.42, 29.05], [1.11, 1.1, 30.04], [4.08, 3.43, 30.39], [5.82, 3.82, 7.29], [9.46, 2.11, 7.31], [4.63, 0.56, 8.8], [9.97, 5.4, 8.66], [8.15, 7.22, 8.24], [7.68, 2.88, 8.46], [9.11, 8.95, 9.58], [6.46, 1.27, 9.6], [8.79, 4.07, 10.06], [6.54, 6.36, 9.79], [7.59, 5.26, 11.35], [7.81, 10.29, 10.9], [5.05, 2.52, 10.94], [5.3, 7.8, 10.99], [6.37, 3.82, 12.31], [9.05, 6.49, 12.29], [6.46, 9.16, 12.36], [9.05, 1.19, 12.34], [5.15, 0.0, 13.6], [5.15, 5.17, 13.6], [7.73, 7.75, 13.6], [7.73, 2.58, 13.6], [9.06, 9.11, 14.85], [6.4, 1.23, 14.85], [8.98, 3.94, 14.94], [6.49, 6.4, 14.94], [7.73, 5.17, 16.18], [7.73, 0.0, 16.18], [10.31, 2.58, 16.18], [5.15, 7.75, 16.18], [6.49, 3.94, 17.43], [8.98, 6.4, 17.43], [6.4, 9.11, 17.51], [9.06, 1.23, 17.51], [5.15, 0.0, 18.76], [10.31, 5.17, 18.76], [7.73, 7.75, 18.76], [7.73, 2.58, 18.76], [9.06, 9.11, 20.0], [6.4, 1.23, 20.0], [8.98, 3.94, 20.09], [6.49, 6.4, 20.09], [7.73, 5.17, 21.34], [7.73, 0.0, 21.34], [5.15, 2.58, 21.34], [5.15, 7.75, 21.34], [6.49, 3.94, 22.58], [8.98, 6.4, 22.58], [6.4, 9.11, 22.67], [9.06, 1.23, 22.67], [5.15, 0.0, 23.91], [5.15, 5.17, 23.91], [7.73, 7.75, 23.91], [7.73, 2.58, 23.91], [9.0, 9.16, 25.13], [6.38, 1.25, 25.13], [8.99, 3.93, 25.27], [6.44, 6.47, 25.24], [7.76, 5.26, 26.4], [7.65, 0.03, 26.53], [5.19, 2.6, 26.5], [5.15, 7.77, 26.62], [6.43, 4.11, 27.63], [9.01, 6.49, 27.67], [6.53, 9.07, 27.97], [8.91, 1.29, 27.91], [5.72, 0.55, 28.85], [5.02, 5.08, 29.15], [8.6, 8.42, 28.91], [7.57, 2.83, 29.07], [5.89, 2.01, 30.46], [9.14, 4.09, 30.13], [5.58, 0.73, 53.19], [3.03, 3.09, 53.19], [1.74, 3.97, 51.96], [6.87, 10.2, 51.96], [9.46, 7.08, 51.57], [4.3, 1.91, 52.07], [7.72, 8.33, 51.2], [2.89, 0.54, 50.93], [5.73, 3.28, 50.93], [0.9, 5.84, 51.2], [8.34, 0.89, 50.91], [0.27, 2.93, 50.91], [2.93, 3.38, 50.36], [0.21, 8.37, 50.4], [5.68, 0.45, 50.36], [8.41, 5.79, 50.4], [6.96, 2.04, 49.69], [1.65, 1.78, 49.69], [1.61, 7.04, 49.5], [7.0, 7.12, 49.5], [9.82, 4.39, 49.58], [4.01, 9.92, 49.47], [9.11, 9.77, 49.58], [4.6, 4.25, 49.47], [0.36, 0.4, 48.53], [3.07, 5.66, 48.57], [8.25, 3.42, 48.53], [5.54, 8.5, 48.57], [0.28, 6.05, 48.23], [8.33, 8.11, 48.23], [5.46, 2.87, 48.14], [3.15, 0.96, 48.14], [5.87, 5.71, 48.26], [0.71, 3.23, 48.07], [7.9, 0.6, 48.07], [2.75, 8.45, 48.26], [4.31, 7.08, 47.38], [9.46, 1.91, 47.32], [1.72, 10.01, 47.0], [6.88, 9.35, 47.0], [6.89, 4.15, 47.0], [1.73, 4.8, 47.0], [4.3, 1.91, 46.61], [9.46, 7.08, 46.64], [2.75, 3.26, 45.87], [7.89, 5.73, 45.87], [0.72, 8.43, 45.87], [5.87, 0.56, 45.87], [8.35, 2.91, 45.75], [0.27, 0.91, 45.75], [3.2, 6.06, 45.74], [5.42, 8.1, 45.75], [8.23, 8.54, 45.41], [5.56, 3.38, 45.41], [0.39, 5.62, 45.41], [3.06, 0.44, 45.41], [1.73, 7.08, 44.43], [6.89, 7.08, 44.43], [6.88, 1.91, 44.43], [1.73, 1.91, 44.43], [4.64, 9.67, 44.43], [9.13, 4.48, 44.43], [3.97, 4.48, 44.43], [9.8, 9.67, 44.43], [5.54, 5.62, 43.45], [8.21, 0.44, 43.45], [3.07, 8.54, 43.45], [0.4, 3.37, 43.45], [5.42, 0.91, 43.11], [3.19, 2.91, 43.11], [0.26, 8.1, 43.11], [8.35, 6.06, 43.11], [0.71, 0.56, 42.98], [5.88, 8.43, 42.99], [2.73, 5.73, 42.99], [7.9, 3.26, 42.98], [9.46, 1.91, 42.23], [4.31, 7.08, 42.24], [6.88, 4.83, 41.89], [1.73, 4.15, 41.89], [1.73, 9.32, 41.89], [6.88, 10.0, 41.89], [9.46, 7.08, 41.55], [4.31, 1.91, 41.54], [7.9, 8.42, 40.8], [2.73, 0.56, 40.79], [5.88, 3.26, 40.79], [0.71, 5.73, 40.8], [3.19, 8.08, 40.67], [5.42, 6.08, 40.67], [8.35, 0.89, 40.67], [0.26, 2.93, 40.67], [3.08, 3.37, 40.33], [0.4, 8.54, 40.33], [5.54, 0.45, 40.33], [8.21, 5.61, 40.33], [6.88, 1.91, 39.35], [1.73, 1.91, 39.35], [1.73, 7.08, 39.35], [6.88, 7.08, 39.35], [9.8, 4.5, 39.35], [3.97, 9.65, 39.35], [9.13, 9.65, 39.35], [4.64, 4.5, 39.35], [0.39, 0.45, 38.37], [3.06, 5.61, 38.37], [8.23, 3.37, 38.37], [5.56, 8.54, 38.37], [0.27, 6.08, 38.03], [8.35, 8.08, 38.03], [5.42, 2.93, 38.03], [3.2, 0.89, 38.03], [5.87, 5.73, 37.91], [0.72, 3.26, 37.91], [7.89, 0.56, 37.91], [2.74, 8.42, 37.9], [4.3, 7.07, 37.17], [9.45, 1.91, 37.17], [1.72, 9.96, 36.81], [6.89, 9.33, 36.78], [6.88, 4.18, 36.78], [1.73, 4.84, 36.78], [4.33, 1.91, 36.4], [9.47, 7.09, 36.45], [2.79, 3.28, 35.54], [7.89, 5.76, 35.7], [0.73, 8.41, 35.67], [5.87, 0.54, 35.49], [8.34, 2.92, 35.59], [0.24, 0.87, 35.63], [3.21, 6.1, 35.58], [5.42, 8.06, 35.6], [8.21, 8.57, 35.25], [5.56, 3.37, 35.18], [0.41, 5.62, 35.25], [3.07, 0.43, 35.23], [1.64, 7.02, 34.1], [6.94, 7.16, 34.12], [7.04, 1.95, 34.23], [1.58, 1.86, 34.39], [4.61, 9.46, 34.28], [9.15, 4.56, 34.23], [4.0, 4.68, 34.23], [9.76, 9.64, 34.17], [5.58, 5.66, 33.17], [8.4, 0.66, 33.25], [3.03, 8.56, 33.11], [0.33, 3.23, 33.41], [0.28, 8.15, 32.85], [8.34, 6.07, 32.92], [0.84, 0.54, 32.91], [5.74, 8.41, 32.83], [2.85, 5.77, 32.84], [7.88, 3.32, 32.84], [9.61, 2.01, 32.09], [4.3, 7.06, 31.94], [7.09, 4.94, 31.77], [1.58, 9.26, 31.73], [2.69, 7.79, 30.42], [5.69, 6.0, 30.31]], "relaxed_positions_A": [[0.66, 3.82, 7.29], [4.31, 2.11, 7.31], [9.79, 0.56, 8.8], [4.82, 5.4, 8.66], [2.99, 7.22, 8.24], [2.53, 2.88, 8.46], [3.95, 8.95, 9.58], [1.31, 1.27, 9.6], [3.64, 4.07, 10.06], [1.39, 6.36, 9.79], [2.43, 5.26, 11.35], [2.65, 10.29, 10.9], [10.2, 2.52, 10.94], [0.14, 7.8, 10.99], [1.21, 3.82, 12.31], [3.9, 6.49, 12.29], [1.3, 9.16, 12.36], [3.89, 1.19, 12.34], [0.0, 0.0, 13.6], [0.0, 5.17, 13.6], [2.58, 7.75, 13.6], [2.58, 2.58, 13.6], [3.91, 9.11, 14.85], [1.25, 1.23, 14.85], [3.82, 3.94, 14.94], [1.33, 6.4, 14.94], [2.58, 5.17, 16.18], [2.58, 0.0, 16.18], [5.15, 2.58, 16.18], [0.0, 7.75, 16.18], [1.33, 3.94, 17.43], [3.82, 6.4, 17.43], [1.25, 9.11, 17.51], [3.91, 1.23, 17.51], [0.0, 0.0, 18.76], [5.15, 5.17, 18.76], [2.58, 7.75, 18.76], [2.58, 2.58, 18.76], [3.91, 9.11, 20.0], [1.25, 1.23, 20.0], [3.82, 3.94, 20.09], [1.33, 6.4, 20.09], [2.58, 5.17, 21.34], [2.58, 0.0, 21.34], [0.0, 2.58, 21.34], [0.0, 7.75, 21.34], [1.33, 3.94, 22.58], [3.82, 6.4, 22.58], [1.25, 9.11, 22.67], [3.91, 1.23, 22.67], [0.0, 0.0, 23.91], [0.0, 5.17, 23.91], [2.58, 7.75, 23.91], [2.58, 2.58, 23.91], [3.93, 9.08, 25.19], [1.25, 1.19, 25.21], [3.84, 3.91, 25.21], [1.34, 6.4, 25.21], [2.6, 5.17, 26.39], [2.6, 10.27, 26.57], [0.0, 2.56, 26.55], [10.25, 7.76, 26.39], [1.44, 3.9, 27.67], [3.78, 6.3, 27.77], [1.21, 8.93, 27.84], [4.01, 1.15, 27.84], [10.06, 10.1, 28.9], [0.26, 5.37, 28.92], [2.14, 7.18, 29.06], [2.53, 2.41, 29.05], [1.13, 1.08, 30.02], [4.09, 3.39, 30.45], [5.82, 3.82, 7.29], [9.46, 2.11, 7.31], [4.63, 0.56, 8.8], [9.97, 5.4, 8.66], [8.15, 7.22, 8.24], [7.68, 2.88, 8.46], [9.11, 8.95, 9.58], [6.46, 1.27, 9.6], [8.79, 4.07, 10.06], [6.54, 6.36, 9.79], [7.59, 5.26, 11.35], [7.81, 10.29, 10.9], [5.05, 2.52, 10.94], [5.3, 7.8, 10.99], [6.37, 3.82, 12.31], [9.05, 6.49, 12.29], [6.46, 9.16, 12.36], [9.05, 1.19, 12.34], [5.15, 0.0, 13.6], [5.15, 5.17, 13.6], [7.73, 7.75, 13.6], [7.73, 2.58, 13.6], [9.06, 9.11, 14.85], [6.4, 1.23, 14.85], [8.98, 3.94, 14.94], [6.49, 6.4, 14.94], [7.73, 5.17, 16.18], [7.73, 0.0, 16.18], [10.31, 2.58, 16.18], [5.15, 7.75, 16.18], [6.49, 3.94, 17.43], [8.98, 6.4, 17.43], [6.4, 9.11, 17.51], [9.06, 1.23, 17.51], [5.15, 0.0, 18.76], [10.31, 5.17, 18.76], [7.73, 7.75, 18.76], [7.73, 2.58, 18.76], [9.06, 9.11, 20.0], [6.4, 1.23, 20.0], [8.98, 3.94, 20.09], [6.49, 6.4, 20.09], [7.73, 5.17, 21.34], [7.73, 0.0, 21.34], [5.15, 2.58, 21.34], [5.15, 7.75, 21.34], [6.49, 3.94, 22.58], [8.98, 6.4, 22.58], [6.4, 9.11, 22.67], [9.06, 1.23, 22.67], [5.15, 0.0, 23.91], [5.15, 5.17, 23.91], [7.73, 7.75, 23.91], [7.73, 2.58, 23.91], [9.0, 9.16, 25.14], [6.38, 1.25, 25.14], [8.98, 3.94, 25.27], [6.47, 6.44, 25.25], [7.76, 5.25, 26.46], [7.65, 0.02, 26.53], [5.17, 2.61, 26.49], [5.15, 7.74, 26.6], [6.42, 4.11, 27.67], [8.99, 6.49, 27.72], [6.5, 9.04, 27.95], [8.91, 1.29, 27.89], [5.69, 0.45, 28.96], [5.01, 5.07, 29.2], [8.56, 8.45, 28.95], [7.61, 2.82, 29.07], [5.92, 1.97, 30.49], [9.13, 4.09, 30.18], [5.6, 0.75, 53.14], [3.04, 3.11, 53.14], [1.76, 3.99, 51.91], [6.89, 10.21, 51.91], [9.48, 7.1, 51.52], [4.32, 1.93, 52.02], [7.73, 8.35, 51.15], [2.9, 0.56, 50.88], [5.75, 3.3, 50.88], [0.92, 5.86, 51.16], [8.36, 0.91, 50.86], [0.29, 2.95, 50.87], [2.95, 3.39, 50.31], [0.22, 8.39, 50.35], [5.7, 0.46, 50.31], [8.43, 5.81, 50.35], [6.98, 2.06, 49.64], [1.67, 1.8, 49.64], [1.63, 7.06, 49.45], [7.02, 7.14, 49.45], [9.83, 4.41, 49.54], [4.03, 9.93, 49.42], [9.12, 9.79, 49.53], [4.62, 4.26, 49.42], [0.38, 0.42, 48.48], [3.09, 5.68, 48.52], [8.27, 3.44, 48.48], [5.56, 8.52, 48.52], [0.3, 6.07, 48.18], [8.34, 8.13, 48.18], [5.48, 2.88, 48.1], [3.17, 0.97, 48.1], [5.88, 5.73, 48.21], [0.73, 3.24, 48.02], [7.92, 0.61, 48.02], [2.77, 8.47, 48.22], [4.32, 7.1, 47.33], [9.48, 1.93, 47.27], [1.73, 10.02, 46.95], [6.9, 9.37, 46.95], [6.91, 4.17, 46.95], [1.75, 4.82, 46.95], [4.32, 1.93, 46.56], [9.48, 7.1, 46.59], [2.76, 3.27, 45.83], [7.91, 5.75, 45.82], [0.74, 8.44, 45.82], [5.89, 0.58, 45.83], [8.36, 2.93, 45.7], [0.28, 0.93, 45.7], [3.21, 6.08, 45.7], [5.44, 8.12, 45.7], [8.25, 8.55, 45.36], [5.57, 3.39, 45.36], [0.4, 5.63, 45.36], [3.07, 0.46, 45.36], [1.75, 7.1, 44.38], [6.9, 7.1, 44.38], [6.9, 1.93, 44.38], [1.75, 1.93, 44.38], [4.66, 9.69, 44.38], [9.14, 4.5, 44.38], [3.99, 4.5, 44.38], [9.81, 9.69, 44.38], [5.56, 5.64, 43.4], [8.23, 0.46, 43.4], [3.09, 8.56, 43.4], [0.42, 3.39, 43.4], [5.44, 0.93, 43.06], [3.21, 2.92, 43.06], [0.28, 8.11, 43.06], [8.37, 6.07, 43.06], [0.73, 0.58, 42.93], [5.89, 8.44, 42.94], [2.75, 5.75, 42.94], [7.92, 3.27, 42.93], [9.48, 1.93, 42.18], [4.32, 7.1, 42.19], [6.9, 4.85, 41.84], [1.75, 4.17, 41.84], [1.75, 9.34, 41.84], [6.9, 10.02, 41.84], [9.48, 7.09, 41.5], [4.33, 1.93, 41.49], [7.92, 8.44, 40.75], [2.75, 0.58, 40.75], [5.89, 3.27, 40.75], [0.73, 5.75, 40.75], [3.21, 8.09, 40.62], [5.44, 6.1, 40.62], [8.37, 0.91, 40.62], [0.28, 2.95, 40.62], [3.09, 3.39, 40.28], [0.42, 8.56, 40.28], [5.56, 0.47, 40.28], [8.23, 5.63, 40.28], [6.9, 1.93, 39.3], [1.75, 1.93, 39.3], [1.75, 7.1, 39.3], [6.9, 7.09, 39.3], [9.82, 4.52, 39.3], [3.99, 9.67, 39.3], [9.14, 9.67, 39.3], [4.66, 4.52, 39.3], [0.4, 0.47, 38.32], [3.07, 5.63, 38.32], [8.24, 3.39, 38.32], [5.57, 8.56, 38.32], [0.28, 6.1, 37.98], [8.36, 8.09, 37.98], [5.43, 2.95, 37.99], [3.22, 0.9, 37.99], [5.88, 5.75, 37.86], [0.74, 3.27, 37.86], [7.91, 0.58, 37.86], [2.76, 8.44, 37.86], [4.32, 7.09, 37.14], [9.47, 1.93, 37.14], [1.75, 9.99, 36.77], [6.91, 9.33, 36.75], [6.9, 4.19, 36.75], [1.74, 4.87, 36.75], [4.34, 1.92, 36.36], [9.48, 7.11, 36.42], [2.81, 3.3, 35.52], [7.91, 5.77, 35.69], [0.74, 8.43, 35.66], [5.87, 0.55, 35.47], [8.36, 2.95, 35.59], [0.28, 0.89, 35.61], [3.2, 6.12, 35.59], [5.44, 8.08, 35.59], [8.23, 8.58, 35.23], [5.57, 3.37, 35.17], [0.42, 5.65, 35.23], [3.09, 0.46, 35.2], [1.68, 7.04, 34.12], [6.96, 7.17, 34.13], [7.08, 1.96, 34.26], [1.6, 1.87, 34.36], [4.64, 9.47, 34.26], [9.16, 4.57, 34.23], [4.01, 4.71, 34.26], [9.8, 9.65, 34.19], [5.59, 5.69, 33.21], [8.44, 0.69, 33.31], [3.06, 8.55, 33.14], [0.3, 3.21, 33.44], [0.32, 8.17, 32.89], [8.32, 6.06, 32.95], [0.86, 0.55, 32.9], [5.75, 8.4, 32.85], [2.88, 5.8, 32.88], [7.87, 3.33, 32.87], [9.6, 2.01, 32.13], [4.32, 7.07, 31.97], [7.07, 4.95, 31.82], [1.62, 9.25, 31.77], [2.69, 7.76, 30.47], [5.66, 5.99, 30.38]], "largest_force_eV_per_A": 0.035}, "notes_on_the_results": {"known_limit": "Where our DFT code holds a lanthanide's 4f shell in the core, it uses pslibrary's PAW files with an added f projector. That projector was set by agreement with VASP, so a repeat in VASP isn't wholly independent. Our DFT code often warns that a k-mesh, which is shifted off Γ, lacks the crystal's symmetry. For 107 bulk crystals with that warning, the HSE06 gaps were within 0.1 eV of VASP's. Its effect on the slabs is untested. ", "warnings": ["Alone, the slab of NiSi₃P₄ carries a field, by which its bare levels were moved 0.21 eV.", "Alone, the slab of NiSi₃P₄ has states deep in its gap, as a face that isn't fully reconstructed does. Its bare levels, the dipole and the work may therefore be far from a real surface's, and so may the line-up where the crystals hardly bond.", "Alone, the slab of Lu₂O₃ has states deep in its gap, as a face that isn't fully reconstructed does. Its bare levels, the dipole and the work may therefore be far from a real surface's, and so may the line-up where the crystals hardly bond.", "The joined cell has next to no gap in r²SCAN, so the offsets depend on how the states there are filled.", "Alone, the slab of NiSi₃P₄ has rearranged, moving an atom of Si by 1.2 Å. Its bare levels are that slab's, and the work is measured against it."]}, "run_times": ["structure search with the learned potential PET-MAD and D3 (304 atoms): 1,413 s on 16 vCPUs (AMD EPYC).", "r²SCAN+rVV10 potentials and edges of a bulk crystal in our DFT code (8 atoms): 7 s on 16 vCPUs (Intel Xeon).", "HSE06 band edges of a bulk crystal in our DFT code (8 atoms): 8 s on 16 vCPUs (AMD EPYC).", "r²SCAN+rVV10 potentials and edges of a bulk crystal in our DFT code (40 atoms): 13 s on 16 vCPUs (AMD EPYC).", "HSE06 band edges of a bulk crystal in our DFT code (40 atoms): 102 s on 60 vCPUs (AMD EPYC).", "r²SCAN+rVV10 relaxation of a slab in our DFT code, 9 runs (160 to 304 atoms): 1,749 to 27,483 s each on 16 vCPUs (Intel Xeon).", "r²SCAN+rVV10 single point of a slab in our DFT code, 5 runs (160 to 304 atoms): 343 to 6,682 s each on 16 vCPUs (Intel Xeon).", "r²SCAN+rVV10 relaxation of a slab in our DFT code, 2 runs (144 atoms): 401 to 502 s each on 16 vCPUs (Intel Xeon).", "r²SCAN+rVV10 single point of a slab in our DFT code, 2 runs (144 atoms): 78 to 109 s each on 16 vCPUs (Intel Xeon)."]}